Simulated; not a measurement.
{"step": "CH3OH* + F* → CH3O* + HF*", "face": "Mo(110)", "method": "r²SCAN+rVV10 single points in two plane-wave PAW programs, our DFT code and VASP 6.6.1 (at 600 eV, mostly on its GW or hard potentials, with real-space projectors and from a rough start in RPBE), on a saddle and the minima on its two sides, as rev-vdW-DF2 made them from a learned potential's path. They share the slab of 64 atoms, the k-mesh and the smearing. Both values are without spin, so that they can be compared. rev-vdW-DF2 found no moment at the saddle, though r²SCAN may have a lower, magnetic state. The minima needn't be the lowest states of the reactants and products, and a star marks what is adsorbed. This tests the programs, and says nothing of the functional's own error.", "bonded": {"before": "O to 2 Mo; F to 1 Mo", "top": "O to 3 Mo; F to 1 Mo", "after": "O to 3 Mo; F to 1 Mo"}, "top_above_the_minimum_before_it_eV": {"our DFT code": 0.632, "VASP": 0.632, "difference": "0.000 eV, 0.0% of their mean size"}, "top_above_the_minimum_after_it_eV": {"our DFT code": 0.297, "VASP": 0.298, "difference": "0.001 eV, 0.3% of their mean size"}, "run_times": ["r²SCAN+rVV10 single point on a slab in our DFT code, with a search for lower electronic states, 3 runs (71 atoms): 149 to 203 s each on 16 vCPUs (AMD EPYC, Intel Xeon)."]}